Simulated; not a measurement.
{"material": "P6₃/mmc Pm(0001) on Fm-3m PbS(111)", "family": "metals on semiconductors and insulators", "design": {"substrate": "PbS", "film": "Pm", "fit": 1}, "method": "Our DFT code. r²SCAN+rVV10 with PAW at 480 eV and a dipole correction, on two stoichiometric slabs that meet at one interface, in vacuum. A metal's slab is about 12 Å thick, and another's about 18 to 22 Å, or less in the densest crystals. The learned potential PET-MAD, with D3, thins the strained film, relaxes each slab's far face, and searches the placings of a few stored endings. It moves a magnetic metal, and some other magnets, only as a whole, and those thin as a usual metal does. For up to three pairs of endings, DFT then relaxes up to 6 Å on each side of the interface, with the rest of the film rigid, and the same atoms of each slab alone. The values are those of the pair with the highest work of separation less the cost of its two cuts, which is the potential's less what the bare slabs gain in DFT. Band edges are the unstrained bulk crystals' in HSE06, plus spin–orbit shifts from r²SCAN in VASP where an element is as heavy as Cu (in a magnet, only with Se, Br, Te or I). They are lined up by the atoms' potentials in each slab's middle, and followed to the interface along any field there. Where a metal's carriers enter r²SCAN's own bands, they are read just behind the relaxed atoms. The crystals were relaxed once beforehand in VASP's r²SCAN+rVV10, and PET-MAD ranked their faces.", "check_against_measurements": {"summary": "The barriers were compared with published measurements on 249 pairs, whatever face was measured and with a pair's two barriers related by its measured gap, and were 0.45 eV off for electrons and 0.53 for holes (root mean square), with the largest misses on wide gaps. Their differences between two substrates under one metal beat predicting none, though for electrons only narrowly without the gaps of over 5 eV, but those between two metals on one substrate didn't: they were 0.44 eV off against 0.38, though 70% of those measured at 0.2 eV or more had the right sign. The works were compared with those of 62 pairs, mostly from liquid drops on ceramics or glass and then raised by 28% (the median by which the solid metals' calculated surface energies exceed their liquids' measured surface tensions), and were 0.76 J/m² too high on average, most of all on nitrides, SiC and diamond, and their differences were worse than predicting none (1.04 against 0.54 J/m²). The dipole is unchecked. Where two metals' barriers were calculated to differ by 0.65 eV or more, the measured difference was typically a third of that, so a ranking of metals is the calculation's, and may not hold in real contacts. The 25 electron barriers that were calculated at 0.6 eV or less, with 1.5 eV or more for holes, were 0.5 eV too low on average. About a fifth of the library was added after this comparison: most of its magnets, ordered alloys and semimetals, every crystal of over 24 atoms, and those with Pr, Nd or a noble gas. Eleven electron barriers with those metals, seven of them Cr's, were then 0.77 eV off, or 0.43 without Cr on BN, which was 2.2 eV too low. Three more were stopped unfinished.", "properties": {"electron barrier": {"bar": "missed, with an error in a change of substrate of 0.63 eV, against a bar of 0.40 and 1.31 for predicting no change", "least_change_taken_as_resolved": "0.65 eV"}, "hole barrier": {"bar": "missed, with an error in a change of substrate of 0.80 eV, against a bar of 0.40 and 1.71 for predicting no change", "least_change_taken_as_resolved": "0.8 eV"}}, "failed": {"a barrier's change between two metals on one substrate": "an error of 0.44 eV, against a bar of 0.40 and 0.38 for predicting no change", "work of separation": "an error in a change of 1.04 J/m², against a bar of 0.45 and 0.54 for predicting no change"}}, "known_limit": "Against measurements of liquid metals on crystals with a gap, this method's works of separation did worse than predicting no change. They are those of ideal, clean faces, and can be many times the measured ones, above all on diamond, SiC and nitrides. Our DFT code often warns that a k-mesh, which is shifted off Γ, lacks the crystal's symmetry. For 107 bulk crystals with that warning, the HSE06 gaps were within 0.1 eV of VASP's. Its effect on the slabs is untested.", "no_result": "In the learned potential PET-MAD the two crystals' atoms mix at once, so the search found no abrupt interface.", "run_times": ["r²SCAN+rVV10 potentials and edges of a bulk crystal in our DFT code (2 atoms): 5 s on 16 vCPUs (AMD EPYC).", "HSE06 band edges of a bulk crystal in our DFT code (2 atoms): 8 s on 16 vCPUs (AMD EPYC)."]}